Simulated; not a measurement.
{"reaction": "MoO2F2 + HCHO → Mo(HCOO)(OH)F2", "what": "[3+2] addition in the gas: the H–HCO bond of HCHO splits between two oxo ligands, which reduces the Mo.", "abbreviations": {"HCOO": "formate"}, "about": "One reaction of two uncharged molecules in the gas. The first is a precursor for atomic layer or chemical vapour deposition, a fragment of one or the product of its earlier exchanges, and the other a co-reactant, etchant, by-product or radical that it may meet. Such reactions run where doses overlap, and are only analogues of those on a surface. The reaction was listed by rule, so the same pair may react faster in another way, and its molecules may never have been made. Each is taken as a monomer, though some, such as BH3 and many of Al's, dimerise. Formulas show which atoms are joined, and no multiple bonds.", "method": {"program": "PySCF 2.15.1, in Gaussian basis sets with density fitting. Elements beyond Kr have scalar-relativistic core potentials, and lighter ones no relativity.", "search": "The learned potential OrbMol-v2 searched each molecule's shapes, conformers and spins. It sought the path from random guesses with the bonds half made, and by drawing the free molecules together, and followed each saddle down on both sides. Isomers of one complex are taken to interconvert freely.", "structures": "The lowest few forms of each molecule and the lowest path's saddles were relaxed in ωB97X-D3(BJ), in def2-TZVP with def2-SVP on C and H. So were that path's intermediates, and the reactants' complex and the deepest one where the potential binds them by over 34 kJ/mol, in one whole spin. That functional also gave the harmonic vibrations (by finite differences), the dipoles, the Mayer bond orders and the Hirshfeld charges, whose free atoms are spherical, spin-restricted Hartree–Fock ones.", "energies": "Single points on those structures in def2-TZVPD, with no counterpoise correction. ωB97M-V is the main method, and each molecule has the spin that is lowest in it. Open shells are unrestricted, and so is a singlet saddle, pair's complex or molecule with a partly filled d shell, where ωB97X-D3(BJ) finds that lower. Those states were tested for stability only in that functional, from which the others start. The d⁰ molecules of Cr, Ru and Os were tested too, unless a doubt says otherwise, but are taken as open shells only where all four functionals prefer that by 8 kJ/mol or more, since exact exchange favours it. Other singlet molecules are restricted and untested. r²SCAN has no exact exchange, and usually puts barriers too low. Spin–orbit coupling is left out, but for the levels of free O, OH and halogen atoms, which are from separate first-order PBE0 runs in our DFT code.", "CCSD(T)": "On restricted Hartree–Fock orbitals with a frozen core, in def2-TZVPP, plus MP2's change on going to def2-QZVPP. It isn't extrapolated to a complete basis. Transition metals' outer s and p shells, and the d shells of Ga to Br and In to I, are correlated in these valence bases with no counterpoise correction, which overbinds their saddles and complexes (by up to 26 kJ/mol, or 39%, in a few tests in MP2).", "thermal_terms": "Ideal gases at 1 bar, of rigid rotors with unscaled harmonic vibrations, each in one conformer. The entropy of modes under about 100 cm⁻¹ is damped by Grimme's formula. All the methods share these terms.", "rates": "Transition-state theory from the free reactants over each saddle, with Eckart's tunnelling. That is in series with their meeting, as hard spheres 5 Å across, and with the products' parting, by detailed balance with such a meeting (or for a single product, with its falling apart at kT/h). They're forward rates, in the limit of high pressure, with any complex in a steady state. An error of 10 kJ/mol changes one eightfold at 300 °C. The shared entropies' error can be tenfold too, and isn't in the spread."}, "known_errors": ["Against measurements on small molecules, ωB97M-V missed three of our five marks. Its reaction enthalpies are off by 7 kJ/mol on average (8%) in 27 cases with no transition metal, which passed, and by 20 (24%) in 14 with one, which missed. Its 16 rates of abstraction are off threefold on average, which passed. Its 12 other rates are off twentyfold, and their changes between like cases by 106%, which missed. The worst are its only two of transition metals: Ti(NMe2)4 with NH3 is ten million times too slow, for no known reason, and Fe(CO)4 with H2, which changes spin, 20,000 times too fast. Its 20 activation energies are off by 7 kJ/mol (42%), which missed. In that order CCSD(T), which lacks that Ti case, is off by 6%, 16%, elevenfold, eightfold and 21%. Four more cases have no calculated rate. Nearly all the rates are of silanes and germanes, and none is of Mo, W, Ru, Rh or Ir, nor of an exchange between centres, a silylation, an addition to an oxo or a transfer of O.", "In 47 random cases with a rate, most of them small, a separate search from other random starts gave one over ten times higher in 1 (2%), by 300,000 times, and over ten times lower in 2.", "DFT refines only the potential's lowest saddle for a stage, unless that fails. "], "molecules": {"MoO2F2": {"spin": "singlet", "charges_e": ["Mo +1.10"], "dipole_D": 0.82, "symmetry_number": 2}, "HCHO": {"spin": "singlet", "reacting_bonds": ["H–C 1.12 Å, order 0.94"], "dipole_D": 2.44, "symmetry_number": 2}, "Mo(HCOO)(OH)F2": {"spin": "triplet", "other_spins_over_it_kJ_mol": {"singlet, as one determinant that mixes spins (⟨S²⟩ is 0.97 in ωB97M-V), so the pure spin's gap can be twice this": {"ωB97M-V": 35.9, "PW6B95-D3(BJ)": 34.8, "PBE0-D3(BJ)": 38.1, "r²SCAN-D4": 45.0}}, "reacting_bonds": ["H–O 0.97 Å, order 0.95", "C–O 1.29 Å, order 1.26"], "charges_e": ["Mo +0.89", "C +0.20"], "dipole_D": 4.22, "symmetry_number": 1}}, "the_parted_bond_in_the_product": "H–C 3.45 Å, order 0.00", "reaction_enthalpy_at_298_K_kJ_mol": {"ωB97M-V": -45.9, "PW6B95-D3(BJ)": -28.3, "PBE0-D3(BJ)": -32.1, "r²SCAN-D4": 9.5, "CCSD(T)": 12.2, "range": "58.1 kJ/mol, 227% of their mean size", "signs": "differ"}, "of_which_zero_point_kJ_mol": 9.9, "reaction_entropy_at_298_K_J_mol_K": -134.5, "ωB97M-V_reaction_free_energy_at_1_bar_kJ_mol": {"100 °C": 4.6, "200 °C": 18.3, "300 °C": 31.7, "400 °C": 45.0}, "paths": [{"whole_spin": "singlet", "tries": 192, "path": "The lowest found. A lower one may exist.", "stages": [{"saddle_between": "the reactants' complex and an intermediate that of the reacting bonds has only the old H–C and the new C–O, by descents in DFT", "imaginary_mode_cm-1": "358i", "enthalpy_over_the_free_reactants_at_298_K_kJ_mol": {"ωB97M-V": 42.0, "PW6B95-D3(BJ)": 41.3, "PBE0-D3(BJ)": 34.9, "r²SCAN-D4": 21.5, "CCSD(T)": 43.4, "range": "21.9 kJ/mol, 60% of their mean size", "signs": "agree"}, "of_which_zero_point_kJ_mol": 9.5, "entropy_at_298_K_J_mol_K": -166.8, "parting": ["H–C 1.10 Å, order 0.92"], "forming": ["H–O 3.12 Å, order 0.00", "C–O 1.88 Å, order 0.36"], "other_bonds_between_the_two": ["Mo–C 2.52 Å, order 0.12", "Mo–O 2.12 Å, order 0.57"], "charge_on_the_first_reactants_atoms_e": -0.05, "structure_Å": "Mo 0.00 0.00 0.00; F -0.64 0.54 1.63; F -1.72 0.14 -0.68; O 1.01 1.23 -0.43; O 0.96 -1.39 0.44; C 1.14 -1.77 -1.39; H 0.94 -2.85 -1.29; H 2.20 -1.46 -1.47; O 0.22 -1.01 -1.85"}, {"saddle_between": "an intermediate that of the reacting bonds has only the old H–C and the new C–O and the product, by descents in DFT", "imaginary_mode_cm-1": "1686i", "enthalpy_over_the_free_reactants_at_298_K_kJ_mol": {"ωB97M-V": 184.5, "PW6B95-D3(BJ)": 170.8, "PBE0-D3(BJ)": 161.2, "r²SCAN-D4": 151.2, "CCSD(T)": 179.3, "range": "33.3 kJ/mol, 20% of their mean size", "signs": "agree"}, "of_which_zero_point_kJ_mol": 4.1, "entropy_at_298_K_J_mol_K": -188.0, "parting": ["H–C 1.46 Å, order 0.49"], "forming": ["H–O 1.33 Å, order 0.43", "C–O 1.33 Å, order 1.04"], "other_bonds_between_the_two": ["Mo–C 2.37 Å, order 0.20", "Mo–O 1.97 Å, order 0.88"], "charge_on_the_first_reactants_atoms_e": 0.0, "structure_Å": "Mo 0.00 0.00 0.00; F 0.10 0.25 1.81; F -1.38 0.90 -0.81; O 1.51 0.36 -0.77; O 0.88 -1.73 0.33; C 0.89 -1.96 -0.99; H 1.16 -2.95 -1.38; H 1.81 -0.85 -1.23; O -0.15 -1.29 -1.48"}], "lowest_complexes_found": [{"what": "the reactants' complex", "enthalpy_over_the_free_reactants_at_298_K_kJ_mol": {"ωB97M-V": -43.5, "PW6B95-D3(BJ)": -40.1, "PBE0-D3(BJ)": -39.3, "r²SCAN-D4": -46.1, "range": "6.8 kJ/mol, 16% of their mean size", "signs": "agree"}, "entropy_at_298_K_J_mol_K": -145.1, "parting": ["H–C 1.11 Å, order 0.93"], "forming": ["H–O 2.32 Å, order 0.00", "C–O 3.51 Å, order 0.00"], "other_bonds_between_the_two": ["Mo–O 2.34 Å, order 0.27"], "charge_on_the_first_reactants_atoms_e": -0.21}, {"what": "an intermediate that of the reacting bonds has only the old H–C and the new C–O", "enthalpy_over_the_free_reactants_at_298_K_kJ_mol": {"ωB97M-V": -12.2, "PW6B95-D3(BJ)": -13.9, "PBE0-D3(BJ)": -27.0, "r²SCAN-D4": -33.2, "range": "21.0 kJ/mol, 97% of their mean size", "signs": "agree"}, "entropy_at_298_K_J_mol_K": -170.9, "parting": ["H–C 1.10 Å, order 0.93"], "forming": ["H–O 3.65 Å, order 0.00", "C–O 1.41 Å, order 0.87"], "other_bonds_between_the_two": ["Mo–O 1.91 Å, order 0.99"], "charge_on_the_first_reactants_atoms_e": 0.08}]}, {"whole_spin": "triplet", "tries": 192, "path": "The lowest found. A lower one may exist.", "stages": [{"saddle_between": "the reactants' complex and an intermediate that of the reacting bonds has only the old H–C and the new C–O, by descents in DFT", "imaginary_mode_cm-1": "322i", "enthalpy_over_the_free_reactants_at_298_K_kJ_mol": {"ωB97M-V": 248.9, "PW6B95-D3(BJ)": 252.3, "PBE0-D3(BJ)": 250.5, "r²SCAN-D4": 255.6, "CCSD(T)": 278.3, "range": "29.4 kJ/mol, 11% of their mean size", "signs": "agree"}, "of_which_zero_point_kJ_mol": 4.2, "entropy_at_298_K_J_mol_K": -142.9, "parting": ["H–C 1.10 Å, order 0.93"], "forming": ["H–O 2.97 Å, order 0.00", "C–O 2.04 Å, order 0.27"], "other_bonds_between_the_two": ["Mo–O 2.17 Å, order 0.38"], "charge_on_the_first_reactants_atoms_e": -0.18, "spin_on_them": 1.82, "structure_Å": "Mo 0.00 0.00 0.00; F 0.09 -1.22 -1.41; F 1.71 0.67 -0.35; O -0.46 -1.46 1.28; O -1.30 0.96 -0.34; C -0.61 -0.05 2.74; H -1.67 0.16 2.50; H -0.38 -0.56 3.69; O 0.32 0.47 2.09"}, {"saddle_between": "an intermediate that of the reacting bonds has only the old H–C and the new C–O and the product, by descents in DFT", "imaginary_mode_cm-1": "2099i", "enthalpy_over_the_free_reactants_at_298_K_kJ_mol": {"ωB97M-V": 253.0, "PW6B95-D3(BJ)": 241.6, "PBE0-D3(BJ)": 223.0, "r²SCAN-D4": 232.9, "CCSD(T)": 293.2, "range": "70.2 kJ/mol, 28% of their mean size", "signs": "agree"}, "of_which_zero_point_kJ_mol": -7.6, "entropy_at_298_K_J_mol_K": -140.9, "parting": ["H–C 1.33 Å, order 0.54"], "forming": ["H–O 1.37 Å, order 0.31", "C–O 1.43 Å, order 0.82"], "charge_on_the_first_reactants_atoms_e": -0.1, "spin_on_them": 1.27, "structure_Å": "Mo 0.00 0.00 0.00; F -0.13 1.06 1.52; F -1.43 0.24 -1.15; O 1.61 0.44 -0.81; O 0.63 -1.60 0.15; C 2.59 -0.57 -1.04; H 3.44 -0.44 -0.33; H 1.86 -1.52 -0.44; O 2.80 -0.99 -2.19"}]}], "rates": {"whole_spin": "singlet", "°C": [100, 200, 300, 400], "log10_rate_constant_cm3_per_molecule_and_s": {"ωB97M-V": [-40.8, -35.8, -32.3, -29.8], "PW6B95-D3(BJ)": [-38.9, -34.3, -31.1, -28.7], "PBE0-D3(BJ)": [-37.5, -33.2, -30.2, -28.0], "r²SCAN-D4": [-36.2, -32.1, -29.3, -27.2], "CCSD(T)": [-40.1, -35.2, -31.8, -29.4], "range": [4.6, 3.7, 3.0, 2.6]}, "ωB97M-V_log10_chance_per_collision": [-31.4, -26.5, -23.1, -20.6], "ωB97M-V_limited_at_300_°C_by": "a saddle", "ωB97M-V_tunnelling_factor_at_the_highest_saddle": [19.0, 4.1, 2.4, 1.8]}, "doubts": ["A single product has to lose its energy in collisions, so at a reactor's low pressure the rate can be far lower, or the product may fall apart in another way.", "Some of these results are doubtful; see the notes after them."], "notes_on_the_results": {"doubts": ["The rate is the singlet path's, which the products in their lowest spins can reach only by a change of spin. That crossing wasn't calculated, and can make it far slower, unless they can first form in that spin at little cost."]}, "run_times": ["search over shapes, conformers and spins, with the learned potential OrbMol-v2, 3 runs (4 to 9 atoms): 11 to 59 s each on 4 vCPUs (AMD EPYC).", "ωB97X-D3(BJ) relaxations and vibrations, and single points in four functionals, in PySCF (5 atoms): 117 s on 8 vCPUs (AMD EPYC).", "ωB97X-D3(BJ) relaxations and vibrations, and single points in four functionals, in PySCF (4 atoms): 22 s on 4 vCPUs (AMD EPYC).", "ωB97X-D3(BJ) relaxations and vibrations, and single points in four functionals, in PySCF (9 atoms): 2,695 s on 16 vCPUs (AMD EPYC).", "search for a reaction's path, with the learned potential OrbMol-v2, 4 runs (9 atoms): 109 to 305 s each on 16 vCPUs (AMD EPYC, Intel Xeon).", "ωB97X-D3(BJ) saddle search and vibrations, and single points in four functionals, in PySCF, 4 runs (9 atoms): 1,050 to 2,558 s each on 8 vCPUs (AMD EPYC).", "ωB97X-D3(BJ) relaxation of a complex, its vibrations, and single points in four functionals, in PySCF, 2 runs (9 atoms): 617 to 726 s each on 8 vCPUs (AMD EPYC).", "CCSD(T) in a triple-zeta basis, and MP2 in that and a quadruple-zeta one, in PySCF, 5 runs (9 atoms): 1,398 to 8,665 s each on 16 vCPUs (AMD EPYC, Intel Xeon).", "CCSD(T) in a triple-zeta basis, and MP2 in that and a quadruple-zeta one, in PySCF (5 atoms): 209 s on 8 vCPUs (AMD EPYC).", "CCSD(T) in a triple-zeta basis, and MP2 in that and a quadruple-zeta one, in PySCF (4 atoms): 10 s on 4 vCPUs (AMD EPYC)."]}